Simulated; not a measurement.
{"property": "binding of a point defect to a dislocation", "host": "Rh", "host_structure": "fcc", "dislocation": "1/2⟨110⟩ edge dislocation", "burgers_vector": "1/2⟨110⟩, 2.67 Å long", "line": "⟨112⟩", "glide_plane": "{111}", "defect": "Ir in place of Rh", "series": ["Substitutes for Rh, and its vacancy, at the 1/2⟨110⟩ edge dislocation in Rh, by defect", "Ir in place of Rh at the dislocations of Rh, by dislocation", "Substitutional Ir at the 1/2⟨110⟩ edge dislocation in fcc elements, by host"], "definition": "The defect's energy in the perfect crystal less that at its best place found at the core, each over the same cell without it, so that a positive value means attraction. The defect is defined by the atoms added and removed, and may take any shape.", "cell": "A periodic cell of 744 atoms, 9.3 Å long along the line, has two straight dislocations of opposite sign. Each lies 24 Å from the nearest other, and the cell was strained to cancel its mean normal stresses across the line, which leaves shear stresses of up to 1.4 GPa. Like dislocations repeat every 42 Å on a glide plane, which makes a split or spread core narrower than a lone one. One dislocation takes the defect.", "method": "Plane-wave PAW DFT in our DFT code, at 0 K, with no vibrations or spin–orbit coupling. Every run has a cutoff of 330 eV (the middle of its fade, and below the program's default for many elements), with our DFT code's larger frozen core for Rh, and Gaussian smearing of 0.25 eV. PBEsol relaxed the structures, at its own lattice. The values in r²SCAN and RPBE are single points on those, scaled to each one's own volume. Each supercell's energy follows our DFT code's search for lower electronic states, magnetic ones included. The reference is a perfect supercell of 288 atoms with the same length along the line. Forces are under 0.02 eV/Å, with the atoms over 11 Å across the line from the defect held, on a 1×1×2 k-mesh that is shifted by a quarter step. Half-shifted meshes of 2×2×7 and 3×3×7 in the two cells, run from the same moments with no new search, change PBEsol's binding by +0.01 eV, which is added to each method's value. They also decide between places within 0.08 eV.", "search": "At the core the learned potential PET-MAD made 47 relaxations, from unlike sites and from random leaps. DFT relaxed 6 structures: the lowest of those and some sites picked for their strain or bonding. The perfect crystal was searched likewise, with 1 in DFT.", "known_errors": "This kind of calculation narrowly missed its check against measurements. r²SCAN gave 9 of 13 bindings within a factor of 1.5 (median error 18%), while H in Al, N in Fe, O in Ta and Ag in Al were 36 to 70% too weak. Differences between like cases had 13 of 16 signs right, but a median error of 53%, where 50% was allowed. That covers only the hosts Al, Fe, Ni, Cu, Ag, Ta and W. In a test with embedded-atom potentials, this cell bound a vacancy 16% more strongly in Al and 26% more strongly in Cu than a cell over twice as wide. In 5 DFT repeats, a line at least half as long again changed the binding by 0.015 eV (3%) on average. In 11 random cases, a search twice as wide and from another seed changed none by over 0.03 eV (3%). On nine bindings in Al, Cu, Mo and W, eight of them in smaller cells, r²SCAN in VASP differed by 0.012 eV (2%) on average, and by at most 0.035 eV (9%). On 27 in Al, Nb and Ta it differed by 0.029 eV (4%) on average, and most for Fe, whose moments differed too: by 0.12 eV (14%) in Ta, and by 0.23 eV in Nb, where our DFT code found no binding. In 58 tests of r²SCAN, PBEsol and RPBE on small cells, these settings gave forces within 0.5% of those at 600 eV with the default cores.", "doubts": ["Some of these results are doubtful; see the notes after them."], "binding_energy_eV": {"PBEsol": 0.02, "r²SCAN": 0.01, "RPBE": 0.0}, "agreement": "At least one is within 0.03 eV of zero, so the sign is unsure. They span 0.02 eV, or 200% of their mean size.", "by_place": {"about": "PBEsol's binding at each unlike place that it relaxed, on the relaxations' mesh, plus the finer meshes' change of the best place's binding. So the other rows can be 0.1 eV off.", "columns": ["x from the core's middle (Å)", "y", "the clean site's volume (% over the crystal's)", "nearest atoms", "binding (eV)"], "rows": [[-4.1, 3.4, 4.7, "12 Rh at 2.65–2.84 Å", 0.02], [1.6, 5.6, 4.1, "12 Rh at 2.66–2.81 Å", 0.01], [18.4, -0.3, 0.0, "12 Rh at 2.66–2.68 Å", 0.0, "between the dislocations"], [-3.7, -3.1, -3.2, "12 Rh at 2.58–2.70 Å", -0.04], [-4.9, -0.9, -2.3, "11 Rh at 2.54–2.68 Å", -0.07], [-4.1, 1.3, 7.6, "13 Rh at 2.59–3.20 Å", -0.09]]}, "structures_in_PBEsol": {"about": "Of the main states. Atoms are given in Å from the guest, with z along the line, and at the core y normal to {111}. The crystal's nearest neighbours are 2.67 Å apart. A Löwdin charge depends on its basis, and suits only a comparison of the two places.", "clean_core": {"atoms_unlike_the_crystal's_by_common_neighbour_analysis_in_4.63_ang_of_line": {"hcp": 10, "other": 8}}, "at_the_core": {"ang_from_the_core's_middle": 5.4, "side": "away from the extra half-plane (stretched)", "clean_site's_Voronoi_volume_percent_over_the_crystal's": 4.7, "nearest_atoms": "12 Rh at 2.65–2.84 Å", "ang_off_its_site": 0.0, "host_atoms_that_moved_over_0.3_bonds": 0, "Lowdin_charge_e": 0.24, "moment_added_to_the_cell_muB": 0.0, "atoms": ["Ir 0.00 0.00 0.00", "Rh 1.43 -2.15 -0.58", "Rh -1.50 -2.07 -0.73", "Rh -1.30 2.22 0.70", "Rh -1.41 0.06 2.29", "Rh 0.09 2.16 -1.59", "Rh 1.42 -0.03 -2.28", "Rh 1.48 2.13 0.73", "Rh -0.03 -2.12 1.67", "Rh -1.40 0.06 -2.34", "Rh 1.42 -0.02 2.34", "Rh -2.79 0.13 -0.05", "Rh 2.84 -0.03 0.05", "Rh -0.04 -2.13 -2.97", "Rh 0.09 2.17 3.04", "Rh -2.94 -2.02 1.53", "Rh -2.70 2.29 -1.63", "Rh 2.90 2.11 -1.58", "Rh 2.88 -2.16 1.77"]}, "in_the_perfect_crystal": {"nearest_atoms": "12 Rh at 2.67 Å", "ang_off_its_site": 0.0, "host_atoms_that_moved_over_0.3_bonds": 0, "Lowdin_charge_e": 0.24, "moment_added_to_the_cell_muB": 0.0, "atoms": ["Ir 0.00 0.00 0.00", "Rh -1.34 0.00 2.31", "Rh 2.67 0.00 0.00", "Rh 1.34 -2.18 -0.77", "Rh 1.34 0.00 2.31", "Rh -1.34 0.00 -2.31", "Rh -1.34 -2.18 -0.77", "Rh 1.34 0.00 -2.31", "Rh -1.34 2.18 0.77", "Rh 0.00 -2.18 1.54", "Rh 1.34 2.18 0.77", "Rh -2.67 0.00 0.00", "Rh 0.00 2.18 -1.54", "Rh -2.68 2.19 -1.55", "Rh 0.00 2.19 3.09", "Rh 2.68 -2.19 1.55", "Rh 0.00 -2.19 -3.09", "Rh 2.68 2.19 -1.55", "Rh -2.68 -2.19 1.55"]}}, "notes_on_the_results": {"doubts": ["The defect is hardly bound or is repelled, so the value is only that of the best place tried, 5 Å from the core's middle, and would tend to zero farther out."]}, "run_times": ["PBEsol relaxation of the host alone in the dipole's cell, with a search for lower electronic states, in our DFT code (744 atoms): 226 s on one H200.", "a search of a defect's sites and shapes, with the learned potential PET-MAD, 2 runs (288 to 744 atoms): 138 to 143 s each on 16 vCPUs (Intel Xeon).", "PBEsol relaxation of the defect in the dipole's cell, with a search for lower electronic states, in our DFT code, 6 runs (744 atoms): 218 to 224 s each on one H100.", "PBEsol single point of the host alone in the dipole's cell, on a finer mesh, in our DFT code (744 atoms): 194 s on one H200.", "PBEsol single point of the defect in the dipole's cell, on a finer mesh, in our DFT code, which lacked memory, which ended unfinished, 3 runs: 4 to 5 s each on 32 vCPUs (Intel Xeon).", "PBEsol single point of the host alone in the dipole's cell, on a finer mesh, in our DFT code (744 atoms): 136 s on one H100.", "PBEsol single point of the defect in the dipole's cell, on a finer mesh, in our DFT code, 3 runs (744 atoms): 131 to 134 s each on one H100.", "r²SCAN single point of the defect in the dipole's cell, with a search for lower electronic states, in our DFT code (744 atoms): 395 s on one H100.", "r²SCAN single point of the host alone in the dipole's cell, with a search for lower electronic states, in our DFT code (744 atoms): 344 s on one H200.", "RPBE single point of the defect in the dipole's cell, with a search for lower electronic states, in our DFT code (744 atoms): 215 s on one H100.", "RPBE single point of the host alone in the dipole's cell, with a search for lower electronic states, in our DFT code (744 atoms): 210 s on one H200.", "PBEsol relaxation of the host alone in the perfect supercell, with a search for lower electronic states, in our DFT code (288 atoms): 783 s on 16 vCPUs (AMD EPYC).", "PBEsol relaxation of the defect in the perfect supercell, with a search for lower electronic states, in our DFT code (288 atoms): 960 s on 16 vCPUs (AMD EPYC).", "PBEsol single point of the host alone in the perfect supercell, on a finer mesh, in our DFT code (288 atoms): 35 s on one H200.", "PBEsol single point of the defect in the perfect supercell, on a finer mesh, in our DFT code (288 atoms): 31 s on one H100.", "r²SCAN single point of the defect in the perfect supercell, with a search for lower electronic states, in our DFT code (288 atoms): 1,483 s on 16 vCPUs (AMD EPYC).", "r²SCAN single point of the host alone in the perfect supercell, with a search for lower electronic states, in our DFT code (288 atoms): 1,391 s on 16 vCPUs (AMD EPYC).", "RPBE single point of the defect in the perfect supercell, with a search for lower electronic states, in our DFT code (288 atoms): 1,040 s on 16 vCPUs (AMD EPYC).", "RPBE single point of the host alone in the perfect supercell, with a search for lower electronic states, in our DFT code (288 atoms): 789 s on 16 vCPUs (AMD EPYC)."]}